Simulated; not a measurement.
{"material": "Fm-3m CrN(100) on Pnma YCuS₂(100)", "family": "junctions of semiconductors and insulators", "design": {"substrate": "YCuS2", "film": "CrN", "fit": 1}, "method": "One abrupt interface between two stoichiometric slabs in vacuum, at 0 K, with the film strained to the substrate. Indices are on the axes of each space group's standard setting. Each crystal was relaxed beforehand in r²SCAN+rVV10 in VASP. The learned potential PET-MAD ranked its faces and endings, and with D3 chose the arrangement, and but for magnetic metals and some other magnets set the film's thinning and inner displacements and each slab's far face, which DFT holds as they are. r²SCAN+rVV10 in our DFT code (PAW, 480 eV, dipole correction) relaxed up to 6 Å on each side of the interface, and the same atoms of each slab alone, for up to three pairs of endings. The values are those of the pair with the highest work of separation less the cost of its two cuts, which is the potential's less what the bare slabs gain in DFT. Band edges are those of the unstrained bulk crystals in HSE06, plus any spin–orbit shift from r²SCAN in VASP, lined up by the atoms' potentials in each slab's middle, and followed to the interface along any field there.", "check_against_measurements": {"summary": "The valence offsets were compared with published measurements on 103 pairs, whatever face was measured, and the conduction offsets on 40, many of them derived from measured gaps. They were 0.91 and 0.93 eV off (root mean square). Half of the valence offsets were within 0.38 eV, but 19 missed by over 1 eV, and the worst by 3.9 eV. Sorted afterwards, those with a face that is said to be made neutral by a partly filled plane, or with a warning of a field, did no better than predicting no change, and those with a gap of over 6 eV were about 1.2 eV off. The work and the dipole are unchecked. About a fifth of the library was added after this comparison: most of its magnets, ordered alloys and semimetals, every crystal of over 24 atoms, and those with Pr, Nd or a noble gas.", "properties": {"valence offset": {"bar": "missed, with a mean error in a change of 0.92 eV, against a bar of 0.35 and 1.76 for predicting no change", "least_change_taken_as_resolved": "0.95 eV"}, "conduction offset": {"bar": "missed, with a mean error in a change of 0.70 eV, against a bar of 0.35 and 1.42 for predicting no change", "least_change_taken_as_resolved": "0.95 eV"}}}, "known_limit": "Our DFT code often warns that a k-mesh, which is shifted off Γ, lacks the crystal's symmetry. For 107 bulk crystals with that warning, the HSE06 gaps were within 0.1 eV of VASP's. Its effect on the slabs is untested.", "warnings": ["Real CrN has another antiferromagnetic order than this one.", "HSE06 can miss a magnet's gap by over 1 eV. It makes those of iron(III)'s and chromium(III)'s oxides too wide, and those of manganese(II)'s compounds too narrow.", "Nothing tests how far the two crystals would react in time, or whether this interface could be grown. Other faces, endings or oxygen contents can give very different values."], "substrate": {"formula": "YCuS2", "space_group": "Pnma", "lattice_lengths_A": [13.398, 3.93, 6.229], "face": "(100)", "cells_in_the_ending": 1, "outer_planes_before_relaxing": "S, Y at 0.9 Å, CuS at 2.2 Å", "on_the_relaxed_bare_face": "each element's outermost atom lies at a depth of 0.0 Å for S, 1.0 Å for Y and 2.1 Å for Cu", "hse06_gap_eV": 2.65, "r2scan_rvv10_gap_without_spin_orbit_coupling_eV": 1.89, "spin_orbit_coupling_included": true, "bare_ionisation_energy_eV": 6.23, "bare_electron_affinity_eV": 3.57}, "film": {"formula": "CrN", "space_group": "Fm-3m", "lattice_lengths_A": [4.15, 4.15, 4.15], "face": "(100)", "cells_in_the_ending": 1, "outer_planes_before_relaxing": "Cr₂N₂, Cr₂N₂ at 2.1 Å", "on_the_relaxed_bare_face": "each element's outermost atom lies at a depth of 0.0 Å for N and 0.0 Å for Cr", "space_group_note": "The group is that without the spins. The cell was relaxed in a magnetic order of lower symmetry.", "note": "The lattice lengths are the unstrained crystal's, and the bare levels the strained film's.", "hse06_gap_eV": 1.62, "r2scan_rvv10_gap_without_spin_orbit_coupling_eV": 0.29, "spin_orbit_coupling_included": false, "bare_ionisation_energy_eV": 5.13, "bare_electron_affinity_eV": 3.51}, "fit": "4 cells of CrN(100) on 3 of YCuS₂(100), with [011] along [001], in 73.4 Å² and 248 atoms; the film is strained by +4.3% and +2.2% in the plane and −3.6% along its normal", "values": {"valence_offset_eV": 0.07, "conduction_offset_eV": -0.96, "work_of_separation_J_per_m2": 0.85, "shortest_distance_across_A": 2.34, "interface_dipole_eV": -1.03, "alignment": "between types I and II, as the two valence edges are nearly level"}, "standard_errors": {}, "definitions": {"valence_offset_eV": "The film's valence edge less the substrate's.", "conduction_offset_eV": "The film's conduction edge less the substrate's.", "work_of_separation_J_per_m2": "The energy to part the interface into two relaxed slabs, with the film still strained.", "shortest_distance_across_A": "The shortest distance between an atom of the substrate and one of the film.", "interface_dipole_eV": "How far joining raises the film's levels against the substrate's, from where a common vacuum level puts them."}, "search": ["the learned potential PET-MAD, with D3's dispersion, relaxed 32 placings, and has a work of separation of 0.57 J/m² for this one", "YCuS₂ ends, before relaxing and in one cell of its face, in S, Y at 0.9 Å, CuS at 2.2 Å", "CrN ends, before relaxing and in one cell of its face, in Cr₂N₂, Cr₂N₂ at 2.1 Å", "the potential has no spin, and was given Al in place of Cr", "in the search, magnetic CrN kept its bulk's structure throughout"], "other_endings": [], "bonding": "shortest distance across 2.34 Å (Cr–S, the film's atom first); contacts within 1.17 times their covalent radii and 0.7 Å of both atoms' shortest: Cr–S 5.4 per nm² at 2.34–2.66 Å, N–Y 4.1 per nm² at 2.38–3.00 Å, Cr–Y 4.1 per nm² at 3.20–3.58 Å", "magnetism": ["bulk CrN is antiferromagnetic, with 2.8 µB on Cr, which came lowest from 3 collinear starts in VASP's r²SCAN before it was relaxed, by 23 meV for each magnetic atom; longer and non-collinear orders weren't tried, and the real crystal's may differ", "in our DFT code's spheres, which differ from VASP's, its magnetic atoms nearest the interface have 2.3 to 2.4 µB on Cr, against 2.3 µB on Cr at the bare face; inside the slab they have 2.3 µB on Cr", "CrN's cells are counted as magnetic ones, and its slab's moments needn't cancel", "with spins started as in the bulk, the joined cell has 0.0 µB, and its parts 0.0"], "moments_of_the_structures_atoms_bohr_magnetons": [0.0, 0.0, -0.0, 0.0, -0.0, 0.0, 0.0, -0.0, 0.0, 0.0, 0.0, 0.0, 0.0, 0.0, 0.0, 0.0, 0.0, -0.0, -0.0, -0.0, -0.0, 0.0, -0.0, 0.01, 0.0, 0.0, 0.0, 0.0, 0.0, -0.0, 0.0, 0.0, 0.0, 0.0, -0.0, 0.0, -0.0, -0.0, -0.0, -0.0, -0.0, 0.0, -0.0, -0.0, 0.0, -0.0, -0.0, -0.01, 0.0, 0.0, 0.0, -0.0, 0.0, 0.0, -0.0, 0.0, -0.0, -0.0, -0.0, -0.0, -0.0, 0.0, 0.0, 0.0, 0.0, 0.0, 0.0, 0.0, -0.0, -0.0, 0.0, -0.0, 2.4, 0.0, -2.4, -0.0, 2.31, 0.04, -2.31, -0.04, 2.33, 0.0, -2.33, -0.0, 2.32, -0.0, -2.32, 0.0, 2.32, 0.0, -2.32, -0.0, 2.32, 0.0, -2.32, -0.0, 2.32, -0.0, -2.32, 0.0, 2.33, -0.01, -2.34, 0.01, 2.4, -0.01, -2.41, 0.01, 2.42, -0.01, -2.37, 0.01, 2.27, 0.01, -2.33, -0.01, 2.4, 0.0, -2.4, -0.0, 2.31, 0.04, -2.31, -0.04, 2.33, 0.0, -2.33, -0.0, 2.32, -0.0, -2.32, 0.0, 2.32, 0.0, -2.32, -0.0, 2.32, 0.0, -2.32, -0.0, 2.32, -0.0, -2.32, 0.0, 2.34, -0.0, -2.33, 0.0, 2.38, -0.0, -2.36, 0.01, 2.29, -0.03, -2.4, 0.03, 2.35, -0.01, -2.27, 0.01, 2.4, 0.0, -2.4, -0.0, 2.31, 0.04, -2.31, -0.04, 2.33, 0.0, -2.33, -0.0, 2.32, -0.0, -2.32, 0.0, 2.32, 0.0, -2.32, -0.0, 2.32, 0.0, -2.32, -0.0, 2.32, -0.0, -2.32, 0.0, 2.33, -0.01, -2.33, 0.01, 2.39, 0.0, -2.4, 0.0, 2.3, -0.04, -2.28, 0.04, 2.36, 0.02, -2.42, -0.01, 2.4, 0.0, -2.4, -0.0, 2.31, 0.04, -2.31, -0.04, 2.33, 0.0, -2.33, -0.0, 2.32, -0.0, -2.32, 0.0, 2.32, 0.0, -2.32, -0.0, 2.32, 0.0, -2.32, 0.0, 2.32, -0.0, -2.32, 0.0, 2.33, -0.0, -2.31, 0.0, 2.36, 0.0, -2.35, -0.0, 2.24, -0.04, -2.3, 0.04, 2.43, -0.02, -2.34, 0.01], "structure": {"cell_A": [[0.0, 6.229, 0.0], [-11.79, 0.0, 0.0], [0.0, 0.0, 56.0]], "symbols": "S Y Cu S S Cu Y S S Y Cu S S Cu Y S S Y Cu S S Cu Y S S Y Cu S S Cu Y S S Y Cu S S Cu Y S S Y Cu S S Cu Y S S Y Cu S S Cu Y S S Y Cu S S Cu Y S S Y Cu S S Cu Y S Cr N Cr N Cr N Cr N Cr N Cr N Cr N Cr N Cr N Cr N Cr N Cr N Cr N Cr N Cr N Cr N Cr N Cr N Cr N Cr N Cr N Cr N Cr N Cr N Cr N Cr N Cr N Cr N Cr N Cr N Cr N Cr N Cr N Cr N Cr N Cr N Cr N Cr N Cr N Cr N Cr N Cr N Cr N Cr N Cr N Cr N Cr N Cr N Cr N Cr N Cr N Cr N Cr N Cr N Cr N Cr N Cr N Cr N Cr N Cr N Cr N Cr N Cr N Cr N Cr N Cr N Cr N Cr N Cr N Cr N Cr N Cr N Cr N Cr N Cr N Cr N Cr N Cr N Cr N Cr N Cr N Cr N Cr N Cr N Cr N Cr N Cr N Cr N", "substrate_atoms": 72, "positions_from_the_learned_potential_A": [[-4.91, 4.71, 7.4], [-6.87, 6.04, 8.45], [-4.9, 3.86, 9.5], [-4.91, 1.51, 9.6], [-6.88, 4.64, 10.71], [-6.88, 2.31, 10.73], [-4.91, 6.21, 11.94], [-6.88, 1.49, 12.87], [-4.91, 4.61, 14.1], [-6.88, 3.09, 15.04], [-4.91, 5.46, 16.22], [-4.91, 1.57, 16.32], [-6.88, 4.66, 17.35], [-6.88, 0.77, 17.45], [-4.91, 3.14, 18.63], [-6.88, 1.62, 19.57], [-4.91, 4.74, 20.8], [-6.87, 0.03, 21.71], [-4.9, 3.95, 22.93], [-4.91, 1.58, 22.93], [-6.88, 4.76, 24.09], [-6.85, 2.43, 24.0], [-4.91, 0.15, 25.26], [-6.84, 1.63, 26.11], [-0.98, 4.71, 7.4], [-2.94, 6.04, 8.45], [-0.97, 3.86, 9.5], [-0.98, 1.51, 9.6], [-2.95, 4.64, 10.71], [-2.95, 2.31, 10.73], [-0.98, 6.21, 11.94], [-2.95, 1.49, 12.87], [-0.98, 4.61, 14.1], [-2.95, 3.09, 15.04], [-0.98, 5.46, 16.22], [-0.98, 1.57, 16.32], [-2.95, 4.66, 17.35], [-2.95, 0.77, 17.45], [-0.98, 3.14, 18.63], [-2.95, 1.62, 19.57], [-0.98, 4.74, 20.8], [-2.95, 0.03, 21.71], [-1.0, 3.96, 22.94], [-1.0, 1.6, 22.92], [-2.95, 4.75, 24.09], [-2.98, 2.42, 24.0], [-1.01, 0.18, 25.21], [-2.96, 1.63, 26.11], [-8.84, 4.71, 7.4], [-10.8, 6.04, 8.45], [-8.83, 3.86, 9.5], [-8.84, 1.51, 9.6], [-10.81, 4.64, 10.71], [-10.81, 2.31, 10.73], [-8.84, 6.21, 11.94], [-10.81, 1.49, 12.87], [-8.84, 4.61, 14.1], [-10.81, 3.09, 15.04], [-8.84, 5.46, 16.22], [-8.84, 1.57, 16.32], [-10.81, 4.66, 17.35], [-10.81, 0.77, 17.45], [-8.84, 3.14, 18.63], [-10.81, 1.62, 19.57], [-8.84, 4.74, 20.8], [-10.81, 0.03, 21.7], [-8.85, 3.96, 22.95], [-8.83, 1.6, 22.93], [-10.81, 4.76, 24.07], [-10.84, 2.42, 23.99], [-8.84, 0.2, 25.21], [-10.83, 1.63, 26.09], [-7.22, 1.59, 48.6], [-5.75, 0.03, 48.6], [-4.27, 1.59, 48.6], [-8.69, 0.03, 48.6], [-5.64, 0.03, 46.61], [-4.17, 1.59, 46.61], [-8.59, 0.03, 46.61], [-7.11, 1.59, 46.61], [-4.06, 1.59, 44.61], [-8.48, 0.03, 44.61], [-7.01, 1.59, 44.61], [-5.53, 0.03, 44.61], [-8.37, 0.03, 42.61], [-6.9, 1.59, 42.61], [-5.43, 0.03, 42.61], [-3.95, 1.59, 42.61], [-6.79, 1.59, 40.61], [-5.32, 0.03, 40.61], [-3.84, 1.59, 40.61], [-8.27, 0.03, 40.61], [-5.21, 0.03, 38.62], [-3.74, 1.59, 38.62], [-8.16, 0.03, 38.62], [-6.69, 1.59, 38.62], [-3.63, 1.59, 36.62], [-8.05, 0.03, 36.62], [-6.58, 1.59, 36.62], [-5.11, 0.03, 36.62], [-7.95, 0.03, 34.62], [-6.47, 1.59, 34.62], [-5.0, 0.03, 34.62], [-3.52, 1.59, 34.62], [-6.37, 1.59, 32.62], [-4.89, 0.03, 32.62], [-3.42, 1.59, 32.62], [-7.84, 0.03, 32.62], [-4.78, 0.03, 30.63], [-3.31, 1.59, 30.63], [-7.73, 0.03, 30.63], [-6.26, 1.59, 30.63], [-9.1, 4.7, 28.63], [-7.63, 0.03, 28.63], [-6.15, 4.7, 28.63], [-4.68, 0.03, 28.63], [-1.32, 1.59, 48.6], [-11.64, 0.03, 48.6], [-10.17, 1.59, 48.6], [-2.8, 0.03, 48.6], [-11.53, 0.03, 46.61], [-10.06, 1.59, 46.61], [-2.69, 0.03, 46.61], [-1.22, 1.59, 46.61], [-9.95, 1.59, 44.61], [-2.58, 0.03, 44.61], [-1.11, 1.59, 44.61], [-11.43, 0.03, 44.61], [-2.48, 0.03, 42.61], [-1.0, 1.59, 42.61], [-11.32, 0.03, 42.61], [-9.85, 1.59, 42.61], [-0.9, 1.59, 40.61], [-11.21, 0.03, 40.61], [-9.74, 1.59, 40.61], [-2.37, 0.03, 40.61], [-11.11, 0.03, 38.62], [-9.63, 1.59, 38.62], [-2.26, 0.03, 38.62], [-0.79, 1.59, 38.62], [-9.53, 1.59, 36.62], [-2.16, 0.03, 36.62], [-0.68, 1.59, 36.62], [-11.0, 0.03, 36.62], [-2.05, 0.03, 34.62], [-0.58, 1.59, 34.62], [-10.89, 0.03, 34.62], [-9.42, 1.59, 34.62], [-0.47, 1.59, 32.62], [-10.79, 0.03, 32.62], [-9.31, 1.59, 32.62], [-1.94, 0.03, 32.62], [-10.68, 0.03, 30.63], [-9.21, 1.59, 30.63], [-1.84, 0.03, 30.63], [-0.36, 1.59, 30.63], [-3.2, 4.7, 28.63], [-1.73, 0.03, 28.63], [-0.26, 4.7, 28.63], [-10.57, 0.03, 28.63], [-7.22, 4.7, 48.6], [-5.75, 3.15, 48.6], [-4.27, 4.7, 48.6], [-8.69, 3.15, 48.6], [-5.64, 3.15, 46.61], [-4.17, 4.7, 46.61], [-8.59, 3.15, 46.61], [-7.11, 4.7, 46.61], [-4.06, 4.7, 44.61], [-8.48, 3.15, 44.61], [-7.01, 4.7, 44.61], [-5.53, 3.15, 44.61], [-8.37, 3.15, 42.61], [-6.9, 4.7, 42.61], [-5.43, 3.15, 42.61], [-3.95, 4.7, 42.61], [-6.79, 4.7, 40.61], [-5.32, 3.15, 40.61], [-3.84, 4.7, 40.61], [-8.27, 3.15, 40.61], [-5.21, 3.15, 38.62], [-3.74, 4.7, 38.62], [-8.16, 3.15, 38.62], [-6.69, 4.7, 38.62], [-3.63, 4.7, 36.62], [-8.05, 3.15, 36.62], [-6.58, 4.7, 36.62], [-5.11, 3.15, 36.62], [-7.95, 3.15, 34.62], [-6.47, 4.7, 34.62], [-5.0, 3.15, 34.62], [-3.52, 4.7, 34.62], [-6.37, 4.7, 32.62], [-4.89, 3.15, 32.62], [-3.42, 4.7, 32.62], [-7.84, 3.15, 32.62], [-4.78, 3.15, 30.63], [-3.31, 4.7, 30.63], [-7.73, 3.15, 30.63], [-6.26, 4.7, 30.63], [-9.1, 1.59, 28.63], [-7.63, 3.15, 28.63], [-6.15, 1.59, 28.63], [-4.68, 3.15, 28.63], [-1.32, 4.7, 48.6], [-11.64, 3.15, 48.6], [-10.17, 4.7, 48.6], [-2.8, 3.15, 48.6], [-11.53, 3.15, 46.61], [-10.06, 4.7, 46.61], [-2.69, 3.15, 46.61], [-1.22, 4.7, 46.61], [-9.95, 4.7, 44.61], [-2.58, 3.15, 44.61], [-1.11, 4.7, 44.61], [-11.43, 3.15, 44.61], [-2.48, 3.15, 42.61], [-1.0, 4.7, 42.61], [-11.32, 3.15, 42.61], [-9.85, 4.7, 42.61], [-0.9, 4.7, 40.61], [-11.21, 3.15, 40.61], [-9.74, 4.7, 40.61], [-2.37, 3.15, 40.61], [-11.11, 3.15, 38.62], [-9.63, 4.7, 38.62], [-2.26, 3.15, 38.62], [-0.79, 4.7, 38.62], [-9.53, 4.7, 36.62], [-2.16, 3.15, 36.62], [-0.68, 4.7, 36.62], [-11.0, 3.15, 36.62], [-2.05, 3.15, 34.62], [-0.58, 4.7, 34.62], [-10.89, 3.15, 34.62], [-9.42, 4.7, 34.62], [-0.47, 4.7, 32.62], [-10.79, 3.15, 32.62], [-9.31, 4.7, 32.62], [-1.94, 3.15, 32.62], [-10.68, 3.15, 30.63], [-9.21, 4.7, 30.63], [-1.84, 3.15, 30.63], [-0.36, 4.7, 30.63], [-3.2, 1.59, 28.63], [-1.73, 3.15, 28.63], [-0.26, 1.59, 28.63], [-10.57, 3.15, 28.63]], "relaxed_positions_A": [[-4.91, 4.71, 7.4], [-6.87, 6.04, 8.45], [-4.9, 3.86, 9.5], [-4.91, 1.51, 9.6], [-6.88, 4.64, 10.71], [-6.88, 2.31, 10.73], [-4.91, 6.21, 11.94], [-6.88, 1.49, 12.87], [-4.91, 4.61, 14.1], [-6.88, 3.09, 15.04], [-4.91, 5.46, 16.22], [-4.91, 1.57, 16.32], [-6.88, 4.66, 17.35], [-6.88, 0.77, 17.45], [-4.91, 3.14, 18.63], [-6.88, 1.62, 19.57], [-4.91, 4.74, 20.8], [-6.86, 0.04, 21.72], [-4.92, 3.95, 22.91], [-4.91, 1.57, 22.88], [-6.86, 4.77, 24.1], [-6.86, 2.49, 23.72], [-4.9, -0.04, 25.62], [-6.77, 1.74, 25.87], [-0.98, 4.71, 7.4], [-2.94, 6.04, 8.45], [-0.97, 3.86, 9.5], [-0.98, 1.51, 9.6], [-2.95, 4.64, 10.71], [-2.95, 2.31, 10.73], [-0.98, 6.21, 11.94], [-2.95, 1.49, 12.87], [-0.98, 4.61, 14.1], [-2.95, 3.09, 15.04], [-0.98, 5.46, 16.22], [-0.98, 1.57, 16.32], [-2.95, 4.66, 17.35], [-2.95, 0.77, 17.45], [-0.98, 3.14, 18.63], [-2.95, 1.62, 19.57], [-0.98, 4.74, 20.8], [-2.95, 0.04, 21.75], [-0.91, 3.91, 22.92], [-0.97, 1.54, 23.02], [-2.95, 4.79, 24.13], [-2.95, 2.53, 23.67], [-1.11, 0.06, 25.54], [-3.05, 1.78, 25.84], [-8.84, 4.71, 7.4], [-10.8, 6.04, 8.45], [-8.83, 3.86, 9.5], [-8.84, 1.51, 9.6], [-10.81, 4.64, 10.71], [-10.81, 2.31, 10.73], [-8.84, 6.21, 11.94], [-10.81, 1.49, 12.87], [-8.84, 4.61, 14.1], [-10.81, 3.09, 15.04], [-8.84, 5.46, 16.22], [-8.84, 1.57, 16.32], [-10.81, 4.66, 17.35], [-10.81, 0.77, 17.45], [-8.84, 3.14, 18.63], [-10.81, 1.62, 19.57], [-8.84, 4.74, 20.8], [-10.82, 0.03, 21.74], [-8.89, 3.95, 22.94], [-8.85, 1.58, 22.96], [-10.81, 4.77, 24.16], [-10.8, 2.44, 23.95], [-8.75, 0.1, 25.3], [-10.78, 1.61, 26.07], [-7.29, 1.44, 48.34], [-5.82, -0.12, 48.34], [-4.34, 1.44, 48.34], [-8.76, -0.12, 48.34], [-5.71, -0.12, 46.34], [-4.23, 1.44, 46.34], [-8.66, -0.12, 46.34], [-7.18, 1.44, 46.34], [-4.13, 1.44, 44.35], [-8.55, -0.12, 44.35], [-7.08, 1.44, 44.35], [-5.6, -0.12, 44.35], [-8.44, -0.12, 42.35], [-6.97, 1.44, 42.35], [-5.5, -0.12, 42.35], [-4.02, 1.44, 42.35], [-6.86, 1.44, 40.35], [-5.39, -0.12, 40.35], [-3.91, 1.44, 40.35], [-8.34, -0.12, 40.35], [-5.28, -0.12, 38.35], [-3.81, 1.44, 38.35], [-8.23, -0.12, 38.35], [-6.76, 1.44, 38.35], [-3.7, 1.44, 36.36], [-8.12, -0.12, 36.36], [-6.65, 1.44, 36.36], [-5.17, -0.12, 36.36], [-8.02, -0.12, 34.36], [-6.54, 1.44, 34.36], [-5.07, -0.12, 34.36], [-3.59, 1.44, 34.36], [-6.44, 1.43, 32.29], [-4.97, -0.12, 32.26], [-3.51, 1.43, 32.29], [-7.92, -0.12, 32.3], [-4.87, -0.12, 30.18], [-3.41, 1.42, 30.22], [-7.82, -0.11, 30.25], [-6.36, 1.42, 30.23], [-9.21, 4.54, 28.36], [-7.82, -0.15, 28.14], [-6.32, 4.5, 28.26], [-4.81, -0.18, 28.0], [-1.39, 1.44, 48.34], [-11.71, -0.12, 48.34], [-10.24, 1.44, 48.34], [-2.87, -0.12, 48.34], [-11.6, -0.12, 46.34], [-10.13, 1.44, 46.34], [-2.76, -0.12, 46.34], [-1.29, 1.44, 46.34], [-10.02, 1.44, 44.35], [-2.65, -0.12, 44.35], [-1.18, 1.44, 44.35], [-11.5, -0.12, 44.35], [-2.55, -0.12, 42.35], [-1.07, 1.44, 42.35], [-11.39, -0.12, 42.35], [-9.92, 1.44, 42.35], [-0.97, 1.44, 40.35], [-11.28, -0.12, 40.35], [-9.81, 1.44, 40.35], [-2.44, -0.12, 40.35], [-11.18, -0.12, 38.35], [-9.7, 1.44, 38.35], [-2.33, -0.12, 38.35], [-0.86, 1.44, 38.35], [-9.6, 1.44, 36.36], [-2.23, -0.12, 36.36], [-0.75, 1.44, 36.36], [-11.07, -0.12, 36.36], [-2.12, -0.12, 34.36], [-0.65, 1.44, 34.36], [-10.96, -0.12, 34.36], [-9.49, 1.44, 34.36], [-0.57, 1.44, 32.32], [-10.87, -0.12, 32.35], [-9.39, 1.43, 32.33], [-2.04, -0.12, 32.28], [-10.76, -0.13, 30.32], [-9.3, 1.43, 30.27], [-1.92, -0.11, 30.22], [-0.48, 1.43, 30.26], [-3.25, 4.49, 28.24], [-1.74, -0.16, 28.03], [-0.29, 4.52, 28.35], [-10.67, -0.17, 28.34], [-7.29, 4.55, 48.34], [-5.82, 2.99, 48.34], [-4.34, 4.55, 48.34], [-8.76, 2.99, 48.34], [-5.71, 2.99, 46.34], [-4.23, 4.55, 46.34], [-8.66, 2.99, 46.34], [-7.18, 4.55, 46.34], [-4.13, 4.55, 44.35], [-8.55, 2.99, 44.35], [-7.08, 4.55, 44.35], [-5.6, 2.99, 44.35], [-8.44, 2.99, 42.35], [-6.97, 4.55, 42.35], [-5.5, 2.99, 42.35], [-4.02, 4.55, 42.35], [-6.86, 4.55, 40.35], [-5.39, 2.99, 40.35], [-3.91, 4.55, 40.35], [-8.34, 2.99, 40.35], [-5.28, 2.99, 38.35], [-3.81, 4.55, 38.35], [-8.23, 2.99, 38.35], [-6.76, 4.55, 38.35], [-3.7, 4.55, 36.36], [-8.12, 2.99, 36.36], [-6.65, 4.55, 36.36], [-5.17, 2.99, 36.36], [-8.02, 2.99, 34.36], [-6.54, 4.55, 34.36], [-5.07, 2.99, 34.36], [-3.59, 4.55, 34.36], [-6.43, 4.55, 32.31], [-4.98, 3.0, 32.32], [-3.5, 4.55, 32.3], [-7.92, 2.99, 32.34], [-4.86, 2.98, 30.24], [-3.43, 4.57, 30.19], [-7.8, 2.98, 30.3], [-6.37, 4.57, 30.22], [-9.29, 1.47, 28.27], [-7.77, 3.02, 28.33], [-6.33, 1.49, 28.17], [-4.79, 3.01, 28.26], [-1.39, 4.55, 48.34], [-11.71, 2.99, 48.34], [-10.24, 4.55, 48.34], [-2.87, 2.99, 48.34], [-11.6, 2.99, 46.34], [-10.13, 4.55, 46.34], [-2.76, 2.99, 46.34], [-1.29, 4.55, 46.34], [-10.02, 4.55, 44.35], [-2.65, 2.99, 44.35], [-1.18, 4.55, 44.35], [-11.5, 2.99, 44.35], [-2.55, 2.99, 42.35], [-1.07, 4.55, 42.35], [-11.39, 2.99, 42.35], [-9.92, 4.55, 42.35], [-0.97, 4.55, 40.35], [-11.28, 2.99, 40.35], [-9.81, 4.55, 40.35], [-2.44, 2.99, 40.35], [-11.18, 2.99, 38.35], [-9.7, 4.55, 38.35], [-2.33, 2.99, 38.35], [-0.86, 4.55, 38.35], [-9.6, 4.55, 36.36], [-2.23, 2.99, 36.36], [-0.75, 4.55, 36.36], [-11.07, 2.99, 36.36], [-2.12, 2.99, 34.36], [-0.65, 4.55, 34.36], [-10.96, 2.99, 34.36], [-9.49, 4.55, 34.36], [-0.56, 4.55, 32.34], [-10.88, 2.99, 32.37], [-9.38, 4.55, 32.35], [-2.04, 3.0, 32.33], [-10.75, 2.99, 30.36], [-9.32, 4.56, 30.3], [-1.91, 2.98, 30.27], [-0.49, 4.57, 30.28], [-3.21, 1.5, 28.15], [-1.79, 3.01, 28.3], [-0.2, 1.48, 28.26], [-10.67, 3.04, 28.42]], "largest_force_eV_per_A": 0.063}, "run_times": ["structure search with the learned potential PET-MAD and D3 (248 atoms): 237 s on 16 vCPUs (AMD EPYC).", "r²SCAN+rVV10 potentials and edges of a bulk crystal in our DFT code, 2 runs (4 to 16 atoms): 5 s each on 16 vCPUs (AMD EPYC).", "HSE06 band edges of a bulk crystal in our DFT code, 2 runs (4 to 16 atoms): 10 to 26 s each on 16 vCPUs (AMD EPYC, Intel Xeon).", "r²SCAN+rVV10 relaxation of a slab in our DFT code, 3 runs (248 atoms): 1,000 to 4,569 s each on 60 vCPUs (Intel Xeon).", "r²SCAN+rVV10 single point of a slab in our DFT code (248 atoms): 529 s on 60 vCPUs (Intel Xeon).", "r²SCAN+rVV10 relaxation of a slab in our DFT code, 2 runs (72 to 176 atoms): 58 to 555 s each on 16 vCPUs (AMD EPYC, Intel Xeon).", "r²SCAN+rVV10 single point of a slab in our DFT code, 2 runs (72 to 176 atoms): 28 to 97 s each on 16 vCPUs (AMD EPYC, Intel Xeon)."]}